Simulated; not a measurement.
{"material": "P3₂21 SiO₂(01-11) on R-3c AlF₃(10-14)", "family": "junctions of semiconductors and insulators", "design": {"substrate": "AlF3", "film": "SiO2", "fit": 1}, "method": "One abrupt interface between two stoichiometric slabs in vacuum, at 0 K, with the film strained to the substrate. Indices are on the axes of each space group's standard setting. Each crystal was relaxed beforehand in r²SCAN+rVV10 in VASP. The learned potential PET-MAD ranked its faces and endings, and with D3 chose the arrangement, and but for magnetic metals and some other magnets set the film's thinning and inner displacements and each slab's far face, which DFT holds as they are. r²SCAN+rVV10 in our DFT code (PAW, 480 eV, dipole correction) relaxed up to 6 Å on each side of the interface, and the same atoms of each slab alone, for up to three pairs of endings. The values are those of the pair with the highest work of separation less the cost of its two cuts, which is the potential's less what the bare slabs gain in DFT. That pair's bare film is then compared, by its shape, with a table, made once beforehand, of the substrates that this library's calculations relaxed for the same cut of its face. Here the most like of them lies clearly above the lowest in a cell that tiles this one, of those with no more paired anions. So the film is also started from that lowest slab, strained to fit, and relaxed and run in the same way as the search's. It ends 1.15 J/m² lower, so the work of separation, the film's bare levels and the dipole are that film's. The field that carries the film's band edges to the interface in the joined cell is still fitted with the search's own film. Band edges are those of the unstrained bulk crystals in HSE06, plus any spin–orbit shift, lined up by the atoms' potentials in each slab's middle, and followed to the interface along any field there.", "check_against_measurements": {"summary": "The valence offsets were compared with published measurements on 103 pairs, whatever face was measured, and the conduction offsets on 40, many of them derived from measured gaps. They were 0.91 and 0.93 eV off (root mean square). Half of the valence offsets were within 0.38 eV, but 19 missed by over 1 eV, and the worst by 3.9 eV. Sorted afterwards, those with a face that is said to be made neutral by a partly filled plane, or with a warning of a field, did no better than predicting no change, and those with a gap of over 6 eV were about 1.2 eV off. The work and the dipole are unchecked. About a fifth of the library was added after this comparison: most of its magnets, ordered alloys and semimetals, every crystal of over 24 atoms, and those with Pr, Nd or a noble gas.", "properties": {"valence offset": {"bar": "missed, with a mean error in a change of 0.92 eV, against a bar of 0.35 and 1.76 for predicting no change", "least_change_taken_as_resolved": "0.95 eV"}, "conduction offset": {"bar": "missed, with a mean error in a change of 0.70 eV, against a bar of 0.35 and 1.42 for predicting no change", "least_change_taken_as_resolved": "0.95 eV"}}}, "known_limit": "Our DFT code often warns that a k-mesh, which is shifted off Γ, lacks the crystal's symmetry. For 107 bulk crystals with that warning, the HSE06 gaps were within 0.1 eV of VASP's. Its effect on the slabs is untested.", "warnings": ["Nothing tests how far the two crystals would react in time, or whether this interface could be grown. Other faces, endings or oxygen contents can give very different values."], "caution": "Some of these results are doubtful; see the notes after them.", "substrate": {"formula": "AlF3", "space_group": "R-3c", "lattice_lengths_A": [4.795, 4.795, 12.48], "face": "(10-14)", "cells_in_the_ending": 1, "outer_planes_before_relaxing": "F₂, Al₂F₂ at 1.0 Å, F₂ at 2.0 Å, F₂ at 2.5 Å", "on_the_relaxed_bare_face": "each element's outermost atom lies at a depth of 0.0 Å for F and 1.4 Å for Al", "hse06_gap_eV": 10.75, "r2scan_rvv10_gap_without_spin_orbit_coupling_eV": 9.22, "spin_orbit_coupling_included": false, "bare_ionisation_energy_eV": 14.11, "bare_electron_affinity_eV": 3.37}, "film": {"formula": "SiO2", "space_group": "P3_221", "lattice_lengths_A": [4.874, 4.874, 5.383], "face": "(01-11)", "cells_in_the_ending": 1, "outer_planes_before_relaxing": "O, SiO at 0.9 Å, SiO₂ at 1.3 Å, SiO at 1.7 Å", "on_the_relaxed_bare_face": "each element's outermost atom lies at a depth of 0.0 Å for O and 0.9 Å for Si", "note": "The lattice lengths are the unstrained crystal's, and the bare levels the strained film's.", "hse06_gap_eV": 7.86, "r2scan_rvv10_gap_without_spin_orbit_coupling_eV": 6.59, "spin_orbit_coupling_included": false, "bare_ionisation_energy_eV": 9.23, "bare_electron_affinity_eV": 1.37}, "fit": "2 cells of SiO₂(01-11) on 2 of AlF₃(10-14), with [2-1-10] along [1-210], in 66.4 Å² and 236 atoms; the film is strained by +1.2% and −1.6% in the plane and +0.4% along its normal", "values": {"valence_offset_eV": 3.12, "conduction_offset_eV": 0.24, "work_of_separation_J_per_m2": 1.16, "shortest_distance_across_A": 1.59, "interface_dipole_eV": -1.75, "alignment": "staggered (type II), with the lower conduction edge in AlF₃ and the higher valence edge in SiO₂"}, "standard_errors": {}, "definitions": {"valence_offset_eV": "The film's valence edge less the substrate's.", "conduction_offset_eV": "The film's conduction edge less the substrate's.", "work_of_separation_J_per_m2": "The energy to part the interface into two relaxed slabs, with the film still strained.", "shortest_distance_across_A": "The shortest distance between an atom of the substrate and one of the film.", "interface_dipole_eV": "How far joining raises the film's levels against the substrate's, from where a common vacuum level puts them."}, "search": ["the learned potential PET-MAD, with D3's dispersion, relaxed 64 placings of 3 pairs of endings, and has a work of separation of 2.20 J/m² for this one, against its own bare slabs", "AlF₃ ends, before relaxing and in one cell of its face, in F₂, Al₂F₂ at 1.0 Å, F₂ at 2.0 Å, F₂ at 2.5 Å", "SiO₂ ends, before relaxing and in one cell of its face, in O, SiO at 0.9 Å, SiO₂ at 1.3 Å, SiO at 1.7 Å", "SiO₂ is chiral, and the search may have laid it in either hand"], "other_endings": ["with AlF₃ ending in F₂, Al₂F₂ at 1.5 Å, F₂ at 2.5 Å, F₂ at 3.0 Å, the search's own cells rank 0.13 J/m² behind in the same DFT, and that pair was taken no further", "with AlF₃ ending in F, F at 0.5 Å, Al₂F₂ at 1.5 Å, F₂ at 2.5 Å (the cut goes through a plane of F₂, and leaves it partly filled, with F), the search's own cells rank 0.18 J/m² behind in the same DFT, and that pair was taken no further"], "bonding": "shortest distance across 1.59 Å (Si–F, the film's atom first); contacts within 1.17 times their covalent radii and 0.7 Å of both atoms' shortest: Si–F 3.0 per nm² at 1.59–1.65 Å, O–Al 3.0 per nm² at 1.73–1.74 Å", "structure": {"cell_A": [[4.795, 0.0, 0.0], [0.0, 13.851, 0.0], [0.0, 0.0, 53.76]], "symbols": "F F Al Al F F F F F F Al Al F F F F F F Al Al F F F F F F Al Al F F F F F F Al Al F F F F F F Al Al F F F F F F Al Al F F F F F F Al Al F F F F F F Al Al F F F F F F Al Al F F F F F F Al Al F F F F F F Al Al F F F F F F Al Al F F F F F F Al Al F F F F F F Al Al F F F F F F Al Al F F F F O Si O O Si O O Si O O Si O O Si O O Si O O Si O O Si O O Si O O Si O O Si O O Si O O Si O O Si O O Si O O Si O O Si O O Si O O Si O O Si O O Si O O Si O O Si O O Si O O Si O O Si O O Si O O Si O O Si O O Si O O Si O O Si O O Si O O Si O O Si O O Si O", "substrate_atoms": 128, "positions_from_the_learned_potential_A": [[3.12, 4.71, 6.91], [1.64, 1.26, 6.94], [2.35, 1.04, 8.4], [2.44, 4.5, 8.4], [2.9, 2.76, 8.5], [1.91, 6.22, 8.5], [0.92, 4.08, 9.26], [3.87, 0.62, 9.26], [1.4, 1.33, 9.87], [3.39, 4.8, 9.86], [0.02, 4.33, 10.83], [4.77, 0.87, 10.83], [0.5, 6.07, 10.85], [4.29, 2.61, 10.85], [3.32, 0.45, 11.8], [1.47, 3.91, 11.8], [3.86, 4.59, 12.34], [0.93, 1.13, 12.35], [2.4, 0.71, 13.32], [2.4, 4.18, 13.32], [2.88, 2.44, 13.32], [1.91, 5.91, 13.32], [0.96, 3.77, 14.32], [3.84, 0.31, 14.32], [1.44, 0.98, 14.82], [3.35, 4.44, 14.82], [4.8, 4.03, 15.82], [4.8, 0.57, 15.82], [0.48, 5.76, 15.82], [4.31, 2.3, 15.82], [3.35, 0.16, 16.81], [1.44, 3.63, 16.81], [3.84, 4.3, 17.32], [0.96, 0.83, 17.32], [2.4, 0.43, 18.31], [2.4, 3.89, 18.31], [2.88, 2.16, 18.31], [1.91, 5.62, 18.31], [0.96, 3.48, 19.31], [3.84, 0.02, 19.31], [1.44, 0.69, 19.81], [3.35, 4.15, 19.81], [4.8, 3.75, 20.81], [4.8, 0.29, 20.81], [0.48, 5.48, 20.81], [4.31, 2.02, 20.81], [3.36, 6.81, 21.89], [1.47, 3.35, 21.75], [3.85, 4.05, 22.32], [0.99, 0.55, 22.3], [2.45, 0.15, 23.28], [2.39, 3.59, 23.26], [2.95, 1.88, 23.19], [1.88, 5.31, 23.35], [0.88, 3.16, 24.16], [3.64, 6.66, 24.53], [1.51, 0.6, 24.73], [3.25, 3.72, 24.83], [4.79, 3.36, 25.65], [0.25, 0.06, 25.78], [0.07, 5.12, 25.93], [4.17, 1.65, 25.88], [2.22, 5.14, 27.1], [1.18, 2.95, 26.75], [3.12, 11.63, 6.91], [1.64, 8.19, 6.94], [2.35, 7.96, 8.4], [2.44, 11.42, 8.4], [2.9, 9.68, 8.5], [1.91, 13.15, 8.5], [0.92, 11.0, 9.26], [3.87, 7.55, 9.26], [1.4, 8.26, 9.87], [3.39, 11.72, 9.86], [0.02, 11.26, 10.83], [4.77, 7.79, 10.83], [0.5, 13.0, 10.85], [4.29, 9.53, 10.85], [3.32, 7.37, 11.8], [1.47, 10.84, 11.8], [3.86, 11.52, 12.34], [0.93, 8.05, 12.35], [2.4, 7.64, 13.32], [2.4, 11.1, 13.32], [2.88, 9.37, 13.32], [1.91, 12.83, 13.32], [0.96, 10.69, 14.32], [3.84, 7.23, 14.32], [1.44, 7.9, 14.82], [3.35, 11.37, 14.82], [4.8, 10.96, 15.82], [4.8, 7.5, 15.82], [0.48, 12.69, 15.82], [4.31, 9.23, 15.82], [3.35, 7.09, 16.81], [1.44, 10.55, 16.81], [3.84, 11.22, 17.32], [0.96, 7.76, 17.32], [2.4, 7.35, 18.31], [2.4, 10.82, 18.31], [2.88, 9.08, 18.31], [1.91, 12.55, 18.31], [0.96, 10.41, 19.31], [3.84, 6.95, 19.31], [1.44, 7.62, 19.81], [3.35, 11.08, 19.81], [4.8, 10.67, 20.81], [4.8, 7.21, 20.81], [0.48, 12.4, 20.81], [4.31, 8.94, 20.81], [3.38, 13.69, 21.81], [1.47, 10.26, 21.77], [3.84, 10.92, 22.31], [0.92, 7.46, 22.36], [2.32, 7.07, 23.4], [2.39, 10.53, 23.3], [2.84, 8.78, 23.37], [1.94, 12.29, 23.29], [0.9, 10.09, 24.19], [3.83, 13.64, 24.41], [1.3, 7.22, 24.99], [3.33, 10.81, 24.79], [0.05, 10.44, 25.73], [4.62, 6.96, 25.99], [0.53, 12.18, 25.51], [4.22, 8.73, 25.82], [3.85, 11.24, 27.19], [1.33, 10.11, 26.76], [4.26, 0.16, 46.85], [4.29, 9.13, 45.25], [2.45, 12.1, 45.96], [0.44, 10.32, 45.68], [3.42, 13.43, 45.71], [2.79, 9.54, 45.17], [2.28, 0.71, 45.08], [1.87, 10.9, 45.13], [4.18, 13.03, 44.29], [1.7, 11.21, 43.56], [4.17, 13.41, 42.74], [4.71, 9.49, 42.69], [0.32, 0.86, 42.44], [0.79, 10.85, 42.29], [2.72, 13.81, 42.18], [4.63, 12.09, 41.92], [1.78, 1.22, 41.88], [1.76, 10.58, 41.04], [1.76, 1.48, 40.29], [1.77, 10.82, 39.44], [4.7, 13.8, 39.27], [2.69, 12.11, 39.1], [0.82, 1.25, 39.0], [0.29, 11.17, 38.89], [2.29, 9.48, 38.73], [4.16, 12.45, 38.55], [1.76, 1.02, 37.7], [4.15, 12.7, 36.95], [1.77, 1.26, 36.11], [2.3, 11.16, 35.93], [0.29, 9.47, 35.76], [3.22, 12.46, 35.66], [0.29, 1.61, 35.56], [2.29, 13.76, 35.4], [1.77, 9.81, 35.22], [4.15, 12.23, 34.37], [1.76, 10.06, 33.62], [4.24, 12.48, 32.76], [2.43, 1.58, 32.26], [0.41, 13.73, 32.38], [0.8, 9.77, 32.37], [2.79, 12.82, 32.14], [4.75, 11.11, 32.06], [1.84, 0.19, 31.69], [1.72, 9.4, 31.11], [1.72, 0.24, 30.06], [1.64, 9.71, 29.53], [4.44, 12.76, 29.26], [2.47, 11.09, 29.3], [0.61, 0.19, 28.87], [0.1, 10.07, 29.18], [4.6, 1.58, 28.94], [3.96, 11.31, 28.83], [1.01, 13.83, 27.34], [1.86, 7.08, 46.85], [1.9, 2.2, 45.25], [0.05, 5.18, 45.96], [2.84, 3.39, 45.68], [1.02, 6.51, 45.71], [0.4, 2.62, 45.17], [4.68, 7.64, 45.08], [4.27, 3.97, 45.13], [1.79, 6.11, 44.29], [4.1, 4.29, 43.56], [1.78, 6.48, 42.74], [2.31, 2.57, 42.69], [2.71, 7.78, 42.44], [3.19, 3.92, 42.29], [0.32, 6.89, 42.18], [2.23, 5.16, 41.92], [4.17, 8.14, 41.88], [4.15, 3.66, 41.04], [4.15, 8.41, 40.29], [4.16, 3.9, 39.44], [2.3, 6.87, 39.27], [0.29, 5.18, 39.1], [3.22, 8.18, 39.0], [2.69, 4.24, 38.89], [4.69, 2.55, 38.73], [1.77, 5.53, 38.55], [4.15, 7.94, 37.7], [1.76, 5.77, 36.95], [4.16, 8.19, 36.11], [4.7, 4.24, 35.93], [2.69, 2.54, 35.76], [0.82, 5.54, 35.66], [2.69, 8.53, 35.56], [4.69, 6.84, 35.4], [4.16, 2.89, 35.22], [1.76, 5.31, 34.37], [4.15, 3.13, 33.62], [1.74, 5.55, 32.77], [4.62, 8.52, 32.69], [2.66, 6.83, 32.4], [3.28, 2.96, 32.28], [0.26, 5.9, 32.25], [2.26, 4.2, 32.09], [4.15, 7.19, 31.9], [4.36, 2.99, 31.08], [4.24, 7.5, 30.31], [4.29, 3.05, 29.48], [2.41, 5.95, 29.4], [0.4, 4.28, 28.94], [3.34, 7.23, 28.98], [2.8, 3.36, 28.95], [2.31, 8.48, 28.74], [1.92, 4.65, 28.59], [4.23, 6.97, 27.68]], "relaxed_positions_A": [[3.12, 4.71, 6.91], [1.64, 1.26, 6.94], [2.35, 1.04, 8.4], [2.44, 4.5, 8.4], [2.9, 2.76, 8.5], [1.91, 6.22, 8.5], [0.92, 4.08, 9.26], [3.87, 0.62, 9.26], [1.4, 1.33, 9.87], [3.39, 4.8, 9.86], [0.02, 4.33, 10.83], [4.77, 0.87, 10.83], [0.5, 6.07, 10.85], [4.29, 2.61, 10.85], [3.32, 0.45, 11.8], [1.47, 3.91, 11.8], [3.86, 4.59, 12.34], [0.93, 1.13, 12.35], [2.4, 0.71, 13.32], [2.4, 4.18, 13.32], [2.88, 2.44, 13.32], [1.91, 5.91, 13.32], [0.96, 3.77, 14.32], [3.84, 0.31, 14.32], [1.44, 0.98, 14.82], [3.35, 4.44, 14.82], [4.8, 4.03, 15.82], [4.8, 0.57, 15.82], [0.48, 5.76, 15.82], [4.31, 2.3, 15.82], [3.35, 0.16, 16.81], [1.44, 3.63, 16.81], [3.84, 4.3, 17.32], [0.96, 0.83, 17.32], [2.4, 0.43, 18.31], [2.4, 3.89, 18.31], [2.88, 2.16, 18.31], [1.91, 5.62, 18.31], [0.96, 3.48, 19.31], [3.84, 0.02, 19.31], [1.44, 0.69, 19.81], [3.35, 4.15, 19.81], [4.8, 3.75, 20.81], [4.8, 0.29, 20.81], [0.48, 5.48, 20.81], [4.31, 2.02, 20.81], [3.36, 6.8, 21.89], [1.47, 3.35, 21.75], [3.85, 4.05, 22.31], [0.99, 0.55, 22.29], [2.46, 0.15, 23.28], [2.39, 3.59, 23.26], [2.94, 1.88, 23.19], [1.89, 5.32, 23.34], [0.87, 3.16, 24.14], [3.64, 6.68, 24.52], [1.53, 0.59, 24.74], [3.25, 3.72, 24.82], [4.79, 3.36, 25.64], [0.26, 0.06, 25.77], [0.05, 5.12, 25.92], [4.17, 1.65, 25.85], [2.22, 5.15, 27.09], [1.19, 2.95, 26.73], [3.12, 11.63, 6.91], [1.64, 8.19, 6.94], [2.35, 7.96, 8.4], [2.44, 11.42, 8.4], [2.9, 9.68, 8.5], [1.91, 13.15, 8.5], [0.92, 11.0, 9.26], [3.87, 7.55, 9.26], [1.4, 8.26, 9.87], [3.39, 11.72, 9.86], [0.02, 11.26, 10.83], [4.77, 7.79, 10.83], [0.5, 13.0, 10.85], [4.29, 9.53, 10.85], [3.32, 7.37, 11.8], [1.47, 10.84, 11.8], [3.86, 11.52, 12.34], [0.93, 8.05, 12.35], [2.4, 7.64, 13.32], [2.4, 11.1, 13.32], [2.88, 9.37, 13.32], [1.91, 12.83, 13.32], [0.96, 10.69, 14.32], [3.84, 7.23, 14.32], [1.44, 7.9, 14.82], [3.35, 11.37, 14.82], [4.8, 10.96, 15.82], [4.8, 7.5, 15.82], [0.48, 12.69, 15.82], [4.31, 9.23, 15.82], [3.35, 7.09, 16.81], [1.44, 10.55, 16.81], [3.84, 11.22, 17.32], [0.96, 7.76, 17.32], [2.4, 7.35, 18.31], [2.4, 10.82, 18.31], [2.88, 9.08, 18.31], [1.91, 12.55, 18.31], [0.96, 10.41, 19.31], [3.84, 6.95, 19.31], [1.44, 7.62, 19.81], [3.35, 11.08, 19.81], [4.8, 10.67, 20.81], [4.8, 7.21, 20.81], [0.48, 12.4, 20.81], [4.31, 8.94, 20.81], [3.38, 13.7, 21.8], [1.47, 10.27, 21.77], [3.85, 10.91, 22.3], [0.93, 7.46, 22.35], [2.32, 7.06, 23.39], [2.4, 10.53, 23.3], [2.84, 8.77, 23.36], [1.95, 12.29, 23.29], [0.91, 10.08, 24.17], [3.83, 13.65, 24.39], [1.3, 7.23, 24.97], [3.35, 10.81, 24.78], [0.06, 10.44, 25.71], [4.62, 6.97, 25.98], [0.54, 12.18, 25.5], [4.24, 8.74, 25.83], [3.87, 11.25, 27.18], [1.36, 10.12, 26.73], [4.27, 0.16, 46.82], [4.3, 9.13, 45.22], [2.45, 12.11, 45.94], [0.45, 10.32, 45.65], [3.42, 13.44, 45.69], [2.8, 9.55, 45.15], [2.29, 0.72, 45.05], [1.88, 10.9, 45.1], [4.19, 13.03, 44.27], [1.71, 11.22, 43.53], [4.18, 13.41, 42.72], [4.71, 9.5, 42.66], [0.32, 0.86, 42.42], [0.8, 10.85, 42.27], [2.73, 13.81, 42.15], [4.64, 12.09, 41.89], [1.78, 1.22, 41.85], [1.76, 10.58, 41.01], [1.76, 1.49, 40.26], [1.77, 10.83, 39.41], [4.7, 13.8, 39.24], [2.7, 12.11, 39.07], [0.83, 1.25, 38.97], [0.3, 11.17, 38.87], [2.3, 9.48, 38.7], [4.17, 12.46, 38.53], [1.76, 1.02, 37.68], [4.16, 12.7, 36.93], [1.77, 1.27, 36.08], [2.3, 11.16, 35.91], [0.3, 9.47, 35.74], [3.23, 12.47, 35.64], [0.3, 1.61, 35.53], [2.3, 13.77, 35.37], [1.77, 9.82, 35.19], [4.16, 12.24, 34.34], [1.76, 10.06, 33.6], [4.24, 12.48, 32.74], [2.42, 1.59, 32.24], [0.41, 13.74, 32.36], [0.8, 9.77, 32.35], [2.8, 12.82, 32.11], [4.75, 11.12, 32.03], [1.84, 0.2, 31.67], [1.73, 9.39, 31.09], [1.73, 0.26, 30.04], [1.65, 9.71, 29.51], [4.45, 12.77, 29.24], [2.47, 11.09, 29.28], [0.61, 0.2, 28.86], [0.11, 10.07, 29.16], [4.58, 1.58, 28.91], [3.97, 11.32, 28.82], [1.02, 13.84, 27.33], [1.87, 7.09, 46.82], [1.9, 2.2, 45.22], [0.06, 5.18, 45.94], [2.85, 3.39, 45.65], [1.03, 6.51, 45.69], [0.4, 2.62, 45.15], [4.69, 7.64, 45.05], [4.28, 3.97, 45.1], [1.79, 6.11, 44.27], [4.11, 4.29, 43.53], [1.78, 6.49, 42.72], [2.31, 2.57, 42.66], [2.72, 7.79, 42.42], [3.2, 3.92, 42.27], [0.33, 6.89, 42.15], [2.24, 5.16, 41.89], [4.18, 8.15, 41.85], [4.16, 3.66, 41.01], [4.16, 8.41, 40.26], [4.17, 3.9, 39.41], [2.3, 6.88, 39.24], [0.3, 5.18, 39.07], [3.23, 8.18, 38.97], [2.7, 4.25, 38.87], [4.7, 2.55, 38.7], [1.77, 5.53, 38.53], [4.16, 7.95, 37.68], [1.76, 5.77, 36.93], [4.17, 8.19, 36.08], [4.7, 4.24, 35.91], [2.7, 2.55, 35.74], [0.83, 5.54, 35.64], [2.7, 8.53, 35.53], [4.7, 6.84, 35.37], [4.17, 2.89, 35.19], [1.76, 5.31, 34.34], [4.16, 3.14, 33.6], [1.75, 5.56, 32.75], [4.62, 8.52, 32.67], [2.66, 6.84, 32.38], [3.28, 2.96, 32.25], [0.26, 5.9, 32.23], [2.26, 4.2, 32.05], [4.14, 7.19, 31.88], [4.36, 2.99, 31.06], [4.24, 7.5, 30.29], [4.28, 3.05, 29.45], [2.4, 5.97, 29.39], [0.39, 4.28, 28.91], [3.34, 7.24, 28.96], [2.79, 3.37, 28.93], [2.32, 8.48, 28.72], [1.92, 4.67, 28.58], [4.24, 6.98, 27.66]], "largest_force_eV_per_A": 0.134}, "notes_on_the_results": {"warnings": ["Alone, the slab of SiO₂ has states deep in its gap, as a face that isn't fully reconstructed does. Its bare levels, the dipole and the work may therefore be far from a real surface's, and so may the line-up where the crystals hardly bond.", "The joined cell has rearranged, moving an atom of F in AlF₃ by 2.3 Å, and another search could end elsewhere.", "The crystals have begun to react or mix, and the values include that. These atoms have lost at least half of their shortest bonds to their own crystal, and are bonded to the other: 1 F of AlF₃ (from Al to Si).", "Alone, the slab of SiO₂ has rearranged, moving an atom of O by 1.9 Å. Its bare levels are that slab's, and the work is measured against it.", "The joined cell is the search's own, and wasn't started again from the lower bare film, so it may not be the lowest. A lower one would have a higher work, and could have another line-up and dipole.", "The comparison with measurements had each search's own bare slabs and joined cell, so it doesn't test a work that is found this way."]}, "run_times": ["structure search with the learned potential PET-MAD and D3 (236 atoms): 1,614 s on 16 vCPUs (AMD EPYC).", "r²SCAN+rVV10 potentials and edges of a bulk crystal in our DFT code, 2 runs (8 to 9 atoms): 8 to 9 s each on 16 vCPUs (AMD EPYC).", "HSE06 band edges of a bulk crystal in our DFT code, 2 runs (8 to 9 atoms): 10 to 16 s each on 16 vCPUs (AMD EPYC, Intel Xeon).", "r²SCAN+rVV10 relaxation of a slab in our DFT code, 7 runs (108 to 236 atoms): 106 to 895 s each on 16 vCPUs (AMD EPYC, Intel Xeon).", "r²SCAN+rVV10 single point of a slab in our DFT code, 7 runs (108 to 236 atoms): 58 to 200 s each on 16 vCPUs (AMD EPYC, Intel Xeon).", "r²SCAN+rVV10 relaxation of the film that starts from the table's slab in our DFT code (108 atoms): 57 s on 16 vCPUs (Intel Xeon).", "r²SCAN+rVV10 single point of the film that starts from the table's slab in our DFT code (108 atoms): 100 s on 16 vCPUs (Intel Xeon).", "HSE06 band edges of AlF₃, at listed points and over the zone, in our DFT code (8 atoms): 11 s on 16 vCPUs (AMD EPYC).", "HSE06 band edges of SiO₂, at listed points and over the zone, in our DFT code (9 atoms): 8 s on 16 vCPUs (AMD EPYC)."]}